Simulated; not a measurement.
{"series": "Pairs of La on a site of Hf with a defect on a site of Hf in polar Hf0.5Zr0.5O2 with its cations ordered, at the charge -1", "what_changes": "the partner", "about": "These values are gathered from the members' own records, and the series may have further members that aren't given here. A pair of members is compared in the methods that have both. The methods disagree on it if two put it in opposite orders, each by more than any stated margin, and it's otherwise too close to tell if one is within that margin. Signs are counted likewise. A percentage is null where the mean size is within the margin. Agreement between methods doesn't show that they're right.", "quantities": [{"quantity": "the relaxation volume with the Fermi level tied to the valence band's edge, in Å³", "methods_and_checks": ["Plane-wave PAW DFT, from supercells' stresses, with each method on its own lattice. Against measurements, and as a share of their mean size, HSE06 missed the volumes of 12 dopants in Si, Ge, GaAs and diamond by 20% on average, the pressure shifts of 16 levels in Si, Ge, GaAs and InP by 19%, and the traceless dipoles of 6 defects in Si and diamond by 26%, with every clear sign right. Most of those levels' shifts are largely the band's own. No other host was checked, and so no oxide or nitride."], "members": [{"member": "Mg on a site of Hf", "HSE06": 12.5, "DD-r²SCAN": 12.4, "r²SCAN": 12.5}, {"member": "Ta on a site of Hf", "HSE06": 13.0, "DD-r²SCAN": 13.5, "r²SCAN": 13.5}, {"member": "Ti on a site of Hf", "HSE06": 11.5, "DD-r²SCAN": 11.4, "r²SCAN": 11.7}, {"member": "W on a site of Hf", "HSE06": 11.9, "DD-r²SCAN": 12.5, "r²SCAN": 12.6}], "agreement": {"margin": 0.7, "all methods": {"on_each_member's_sign": {"agree": 4, "disagree": 0}, "on_each_pair's_order": {"agree": 3, "disagree": 0, "too_close_to_tell": 3}}, "DD-r²SCAN against HSE06": {"on_each_member's_sign": {"agree": 4, "disagree": 0}, "on_each_pair's_order": {"agree": 3, "disagree": 0, "too_close_to_tell": 3}, "mean_difference": 0.225, "mean_absolute_difference_as_percent_of_the_mean_size": 2.7, "mean_absolute_difference_in_changes_between_members_as_percent_of_their_mean_size": 52.9}, "r²SCAN against HSE06": {"on_each_member's_sign": {"agree": 4, "disagree": 0}, "on_each_pair's_order": {"agree": 3, "disagree": 0, "too_close_to_tell": 3}, "mean_difference": 0.35, "mean_absolute_difference_as_percent_of_the_mean_size": 2.9, "mean_absolute_difference_in_changes_between_members_as_percent_of_their_mean_size": 47.1}}}]}